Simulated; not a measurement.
{"series": "Adsorption of the disubstituted silanes, SiH2X2, on α-cristobalite SiO₂(101) with 4.9 Si–CH₃ per nm²", "what_changes": "the group X", "about": "These values are gathered from the members' own records, and the series may have further members that aren't given here. A pair of members is compared in the methods that have both. The methods disagree on it if two put it in opposite orders, each by more than any stated margin, and it's otherwise too close to tell if one is within that margin. Signs are counted likewise. A percentage is null where the mean size is within the margin. Agreement between methods doesn't show that they're right.", "quantities": [{"quantity": "adsorption energy, in eV", "methods_and_checks": ["Plane-wave PAW DFT, with one adsorbate in a periodic slab's cell. A learned potential proposed the poses, r²SCAN+rVV10 relaxed the best, and the other functionals took its lowest structure, which they relaxed again on metals and left as it was elsewhere, so another form may be lower in them. Each value is for the lowest structure found in which the adsorbate stays whole, counted from the clean slab and the free adsorbate, and is negative for binding. A member that reacted in every start, or in effect in its lowest structure, is missing. Reactions weren't searched for and no barrier was calculated, so a member with no remark on a lower product may be only metastable too. Members can also differ in their cell, as each one's coverage shows, and unlike surfaces in their slab's thickness and in how fully they're ended."], "members": [{"member": "SiH2I2", "note": "0.6 per nm²; no bond to the surface; its class is unchecked against measurements", "r²SCAN+rVV10": -0.38, "rev-vdW-DF2": -0.35, "RPBE-D3": -0.42, "HSE06-D3": -0.56, "ωB97M-V": -0.46}, {"member": "SiH2(NEt2)2", "note": "0.6 per nm²; no bond to the surface; its class is unchecked against measurements", "r²SCAN+rVV10": -0.57, "rev-vdW-DF2": -0.51, "RPBE-D3": -0.6, "HSE06-D3": -0.65, "ωB97M-V": -0.68}, {"member": "SiH2(NHtBu)2", "note": "0.6 per nm²; no bond to the surface; its class is unchecked against measurements", "r²SCAN+rVV10": -0.51, "rev-vdW-DF2": -0.47, "RPBE-D3": -0.56, "HSE06-D3": -0.61, "ωB97M-V": -0.61}], "agreement": {"margin": 0.05, "all methods": {"on_each_member's_sign": {"agree": 3, "disagree": 0}, "on_each_pair's_order": {"agree": 1, "disagree": 0, "too_close_to_tell": 2}}, "rev-vdW-DF2 against r²SCAN+rVV10": {"on_each_member's_sign": {"agree": 3, "disagree": 0}, "on_each_pair's_order": {"agree": 2, "disagree": 0, "too_close_to_tell": 1}, "mean_difference": 0.0433, "mean_absolute_difference_as_percent_of_the_mean_size": 8.9, "mean_absolute_difference_in_changes_between_members_as_percent_of_their_mean_size": 15.8}, "RPBE-D3 against r²SCAN+rVV10": {"on_each_member's_sign": {"agree": 3, "disagree": 0}, "on_each_pair's_order": {"agree": 2, "disagree": 0, "too_close_to_tell": 1}, "mean_difference": -0.04, "mean_absolute_difference_as_percent_of_the_mean_size": 8.2, "mean_absolute_difference_in_changes_between_members_as_percent_of_their_mean_size": 10.5}, "HSE06-D3 against r²SCAN+rVV10": {"on_each_member's_sign": {"agree": 3, "disagree": 0}, "on_each_pair's_order": {"agree": 1, "disagree": 0, "too_close_to_tell": 2}, "mean_difference": -0.12, "mean_absolute_difference_as_percent_of_the_mean_size": 24.7, "mean_absolute_difference_in_changes_between_members_as_percent_of_their_mean_size": 52.6}, "ωB97M-V against r²SCAN+rVV10": {"on_each_member's_sign": {"agree": 3, "disagree": 0}, "on_each_pair's_order": {"agree": 3, "disagree": 0}, "mean_difference": -0.0967, "mean_absolute_difference_as_percent_of_the_mean_size": 19.9, "mean_absolute_difference_in_changes_between_members_as_percent_of_their_mean_size": 15.8}}}]}